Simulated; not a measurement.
{"formula": "Au2SeCl2", "space_group": "P-1", "property": "Bader charges", "method": {"name": "r²SCAN+rVV10, with Bader's analysis of the density", "program": "our DFT code", "known_error": "In our tests on over 100 crystals, our DFT code's and VASP's mean charges of an element differed by 0.01 e in the median, and by about 0.3 e at most, in perchlorates, where our DFT code's match a calculation with all the electrons."}, "notes": ["Sites are numbered by element in the order of the structure's list, and are given only where an element's atoms differ by 0.05 e or more.", "A Bader charge is not an oxidation state: in a salt it's usually smaller, and in an alloy it also counts how the atoms share the space.", "Our own script averages the atoms' charges, and gives any maximum of the density on a bond between two like atoms of a non-metal or metalloid to those atoms.", "The values leave out spin–orbit coupling."], "caution": "The crystal's structure or ground state is in some doubt; see the notes after the results.", "values": {"mean_charges_e": {"Au": 0.35, "Se": 0.12, "Cl": -0.41}, "charges_of_unlike_sites_e": {"Au1": 0.38, "Au2": 0.32, "Cl1": -0.43, "Cl2": -0.38}, "mean_basin_volumes_Å3": {"Au": 21.6, "Se": 20.5, "Cl": 26.0}}, "structure": {"cell": {"a": 3.655, "b": 7.216, "c": 9.129, "alpha": 84.2, "beta": 78.15, "gamma": 80.36}, "sites": [["Au", "2i", 0.0791, 0.3645, 0.3428], ["Au", "2i", 0.2341, 0.7496, 0.9927], ["Se", "2i", 0.403, 0.4962, 0.8234], ["Cl", "2i", 0.0768, 0.9722, 0.1784], ["Cl", "2i", 0.4234, 0.7686, 0.4977]], "relaxed_in": "r²SCAN+rVV10", "starting_structure": "a guess, made by putting other elements into another crystal's structure, and relaxing or resizing it with learned potentials"}, "ground_state": {"method": "r²SCAN+rVV10", "program": "our DFT code", "energy_above_hull_meV_per_atom": 0, "magnetic_order": "none"}, "notes_on_the_results": {"notes": ["The remaining notes are on the crystal's structure and ground state.", "In r²SCAN+rVV10, a gap as narrow as this crystal's is often half the real one, or less."]}, "run_times": {"this_property": ["Our DFT code, r²SCAN+rVV10 single point with Bader charges (10 atoms, 160 k-points): 19 s on 16 vCPUs (Intel Xeon)."]}}